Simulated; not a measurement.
{"material": "F-43m GaP(110) on Pna2₁ LiB₃O₅(100)", "family": "junctions of semiconductors and insulators", "design": {"substrate": "LiB3O5", "film": "GaP", "fit": 1}, "method": "One abrupt interface between two stoichiometric slabs in vacuum, at 0 K, with the film strained to the substrate. Indices are on the axes of each space group's standard setting. Each crystal was relaxed beforehand in r²SCAN+rVV10 in VASP. The learned potential PET-MAD ranked its faces and endings, and with D3 chose the arrangement, and but for magnetic metals and some other magnets set the film's thinning and inner displacements and each slab's far face, which DFT holds as they are. r²SCAN+rVV10 in our DFT code (PAW, 480 eV, dipole correction) relaxed up to 6 Å on each side of the interface, and the same atoms of each slab alone, for up to three pairs of endings. The values are those of the pair with the highest work of separation less the cost of its two cuts, which is the potential's less what the bare slabs gain in DFT. Band edges are those of the unstrained bulk crystals in HSE06, plus any spin–orbit shift from r²SCAN in VASP, lined up by the atoms' potentials in each slab's middle, and followed to the interface along any field there.", "check_against_measurements": {"summary": "The valence offsets were compared with published measurements on 103 pairs, whatever face was measured, and the conduction offsets on 40, many of them derived from measured gaps. They were 0.91 and 0.93 eV off (root mean square). Half of the valence offsets were within 0.38 eV, but 19 missed by over 1 eV, and the worst by 3.9 eV. Sorted afterwards, those with a face that is said to be made neutral by a partly filled plane, or with a warning of a field, did no better than predicting no change, and those with a gap of over 6 eV were about 1.2 eV off. The work and the dipole are unchecked. About a fifth of the library was added after this comparison: most of its magnets, ordered alloys and semimetals, every crystal of over 24 atoms, and those with Pr, Nd or a noble gas.", "properties": {"valence offset": {"bar": "missed, with a mean error in a change of 0.92 eV, against a bar of 0.35 and 1.76 for predicting no change", "least_change_taken_as_resolved": "0.95 eV"}, "conduction offset": {"bar": "missed, with a mean error in a change of 0.70 eV, against a bar of 0.35 and 1.42 for predicting no change", "least_change_taken_as_resolved": "0.95 eV"}}}, "known_limit": "Our DFT code often warns that a k-mesh, which is shifted off Γ, lacks the crystal's symmetry. For 107 bulk crystals with that warning, the HSE06 gaps were within 0.1 eV of VASP's. Its effect on the slabs is untested.", "warnings": ["Only those faces of LiB₃O₅ that have small cells were tried, so it may have one of lower energy.", "Nothing tests how far the two crystals would react in time, or whether this interface could be grown. Other faces, endings or oxygen contents can give very different values."], "caution": "Some of these results are doubtful; see the notes after them.", "substrate": {"formula": "LiB3O5", "space_group": "Pna2_1", "lattice_lengths_A": [8.302, 7.328, 5.168], "face": "(100)", "cells_in_the_ending": 1, "outer_planes_before_relaxing": "O, B at 0.4 Å, BO at 0.7 Å, LiO₂ at 1.2 Å (the cut goes through a plane of O₂, and leaves it partly filled, with O)", "on_the_relaxed_bare_face": "each element's outermost atom lies at a depth of 0.0 Å for O, 0.5 Å for B and 1.2 Å for Li", "hse06_gap_eV": 8.42, "r2scan_rvv10_gap_without_spin_orbit_coupling_eV": 7.15, "spin_orbit_coupling_included": false, "bare_ionisation_energy_eV": 8.87, "bare_electron_affinity_eV": 0.45}, "film": {"formula": "GaP", "space_group": "F-43m", "lattice_lengths_A": [5.434, 5.434, 5.434], "face": "(110)", "cells_in_the_ending": 1, "outer_planes_before_relaxing": "GaP, GaP at 1.9 Å", "on_the_relaxed_bare_face": "each element's outermost atom lies at a depth of 0.0 Å for P and 0.7 Å for Ga", "note": "The lattice lengths are the unstrained crystal's, and the bare levels the strained film's.", "hse06_gap_eV": 2.21, "r2scan_rvv10_gap_without_spin_orbit_coupling_eV": 1.79, "spin_orbit_coupling_included": true, "bare_ionisation_energy_eV": 5.61, "bare_electron_affinity_eV": 3.4}, "fit": "2 cells of GaP(110) on 1 of LiB₃O₅(100), with [001] along [001], in 37.9 Å² and 130 atoms; the film is strained by −4.7% and −4.9% in the plane and +3.2% along its normal", "values": {"valence_offset_eV": 4.27, "conduction_offset_eV": -1.93, "work_of_separation_J_per_m2": 0.9, "shortest_distance_across_A": 1.89, "interface_dipole_eV": 1.01, "alignment": "straddling (type I), with the lower conduction edge in GaP and the higher valence edge in GaP"}, "standard_errors": {}, "definitions": {"valence_offset_eV": "The film's valence edge less the substrate's.", "conduction_offset_eV": "The film's conduction edge less the substrate's.", "work_of_separation_J_per_m2": "The energy to part the interface into two relaxed slabs, with the film still strained.", "shortest_distance_across_A": "The shortest distance between an atom of the substrate and one of the film.", "interface_dipole_eV": "How far joining raises the film's levels against the substrate's, from where a common vacuum level puts them."}, "search": ["the learned potential PET-MAD, with D3's dispersion, relaxed 32 placings of 2 pairs of endings, and has a work of separation of 0.87 J/m² for this one", "LiB₃O₅ ends, before relaxing and in one cell of its face, in O, B at 0.4 Å, BO at 0.7 Å, LiO₂ at 1.2 Å (the cut goes through a plane of O₂, and leaves it partly filled, with O)", "GaP ends, before relaxing and in one cell of its face, in GaP, GaP at 1.9 Å"], "other_endings": ["in the same DFT with LiB₃O₅ ending in LiO, B at 1.1 Å, O₂ at 1.6 Å, BO at 2.3 Å (the cut goes through a plane of LiO₂, and leaves it partly filled, with LiO), which ranks 0.27 J/m² behind: valence offset +5.35 eV, conduction offset −0.86 eV, dipole +1.83 eV and work of separation 0.68 J/m², with a bare ionisation energy of 9.13 eV for LiB₃O₅ and Ga–O nearest across (its joined cell's furthest atom, of O, moved 0.76 Å)"], "bonding": "shortest distance across 1.89 Å (Ga–O, the film's atom first); contacts within 1.17 times their covalent radii and 0.7 Å of both atoms' shortest: Ga–O 5.3 per nm² at 1.89–2.07 Å, P–B 2.6 per nm² at 2.08 Å", "structure": {"cell_A": [[5.168, 0.0, 0.0], [0.0, 7.328, 0.0], [0.0, 0.0, 53.76]], "symbols": "O B B O O O Li O B B O Li O O O B B O O B B O O O Li O B B O Li O O O B B O O B B O O O Li O B B O Li O O O B B O O B B O O O Li O B B O Li O O O B B O O B B O O O Li O B B O Li O O O B B O Ga P Ga P Ga P Ga P Ga P Ga P Ga P Ga P Ga P Ga P Ga P Ga P Ga P Ga P Ga P Ga P Ga P Ga P Ga P Ga P", "substrate_atoms": 90, "positions_from_the_learned_potential_A": [[3.68, 0.76, 6.94], [2.97, 7.09, 7.52], [3.41, 2.06, 7.41], [4.26, 3.02, 7.63], [3.58, 5.86, 7.78], [1.71, 7.28, 8.04], [2.76, 4.11, 8.17], [2.06, 2.29, 7.85], [1.46, 1.24, 8.49], [4.42, 6.06, 8.87], [0.21, 5.12, 9.18], [5.06, 3.16, 9.3], [4.26, 7.16, 9.62], [0.8, 1.46, 9.64], [2.26, 4.6, 10.08], [1.23, 5.5, 10.05], [0.18, 0.37, 10.42], [1.19, 6.66, 10.76], [3.78, 2.99, 10.92], [2.86, 4.08, 11.3], [3.79, 1.84, 11.64], [4.81, 0.92, 11.65], [3.61, 5.17, 11.95], [1.8, 3.64, 12.21], [2.58, 6.84, 12.23], [2.73, 1.47, 12.45], [1.83, 2.45, 12.86], [4.41, 4.88, 13.02], [0.14, 5.86, 13.42], [5.16, 0.49, 13.64], [4.39, 3.69, 13.66], [1.03, 2.15, 13.92], [2.23, 6.41, 14.22], [1.22, 5.49, 14.23], [0.27, 3.25, 14.58], [1.22, 4.33, 14.94], [3.81, 0.67, 15.09], [2.86, 6.91, 15.45], [3.8, 1.83, 15.79], [4.82, 2.75, 15.8], [3.61, 5.82, 16.1], [1.8, 0.03, 16.36], [2.58, 4.15, 16.38], [2.73, 2.2, 16.6], [1.83, 1.21, 17.01], [4.41, 6.12, 17.17], [0.14, 5.13, 17.58], [5.16, 3.17, 17.79], [4.39, 7.3, 17.81], [1.03, 1.51, 18.07], [2.23, 4.58, 18.38], [1.22, 5.5, 18.38], [0.27, 0.42, 18.73], [1.22, 6.66, 19.09], [3.81, 2.99, 19.24], [2.86, 4.08, 19.6], [3.8, 1.83, 19.95], [4.82, 0.92, 19.95], [3.61, 5.17, 20.25], [1.8, 3.64, 20.51], [2.58, 6.84, 20.53], [2.73, 1.47, 20.75], [1.83, 2.45, 21.16], [4.41, 4.88, 21.32], [0.14, 5.86, 21.73], [5.16, 0.49, 21.94], [4.39, 3.69, 21.97], [1.03, 2.16, 22.23], [2.23, 6.41, 22.55], [1.21, 5.5, 22.54], [0.28, 3.24, 22.86], [1.23, 4.33, 23.23], [3.81, 0.67, 23.41], [2.87, 6.9, 23.77], [3.83, 1.8, 24.15], [4.8, 2.76, 24.1], [3.64, 5.8, 24.39], [1.84, 7.32, 24.7], [2.99, 4.05, 24.1], [2.78, 2.16, 24.99], [1.89, 1.14, 25.38], [4.38, 6.06, 25.51], [5.05, 5.04, 26.09], [0.55, 3.26, 26.0], [4.41, 7.3, 26.06], [1.08, 1.44, 26.44], [1.42, 4.15, 27.52], [0.52, 5.21, 27.4], [0.23, 0.41, 26.99], [1.05, 6.64, 27.56], [0.42, 1.41, 46.17], [1.59, 6.9, 46.82], [2.61, 6.91, 44.67], [3.98, 1.41, 44.54], [0.05, 1.41, 42.57], [1.42, 6.91, 42.62], [2.62, 6.91, 40.62], [3.97, 1.41, 40.62], [0.03, 1.41, 38.64], [1.39, 6.91, 38.64], [2.62, 6.91, 36.66], [3.97, 1.41, 36.66], [0.03, 1.41, 34.67], [1.39, 6.91, 34.67], [2.64, 6.94, 32.71], [4.01, 1.43, 32.67], [5.14, 1.43, 30.59], [1.37, 6.94, 30.79], [2.61, 6.9, 28.83], [4.01, 1.38, 28.5], [0.42, 5.07, 46.17], [1.59, 3.24, 46.82], [2.61, 3.24, 44.67], [3.98, 5.07, 44.54], [0.05, 5.08, 42.57], [1.42, 3.24, 42.62], [2.62, 3.25, 40.62], [3.97, 5.08, 40.62], [0.03, 5.08, 38.64], [1.39, 3.25, 38.64], [2.62, 3.25, 36.66], [3.97, 5.08, 36.66], [0.03, 5.08, 34.67], [1.39, 3.25, 34.67], [2.6, 3.22, 32.68], [3.95, 5.07, 32.73], [0.06, 5.07, 30.8], [1.42, 3.22, 30.69], [2.67, 3.4, 28.69], [4.12, 5.14, 28.79]], "relaxed_positions_A": [[3.68, 0.76, 6.94], [2.97, 7.09, 7.52], [3.41, 2.06, 7.41], [4.26, 3.02, 7.63], [3.58, 5.86, 7.78], [1.71, 7.28, 8.04], [2.76, 4.11, 8.17], [2.06, 2.29, 7.85], [1.46, 1.24, 8.49], [4.42, 6.06, 8.87], [0.21, 5.12, 9.18], [5.06, 3.16, 9.3], [4.26, 7.16, 9.62], [0.8, 1.46, 9.64], [2.26, 4.6, 10.08], [1.23, 5.5, 10.05], [0.18, 0.37, 10.42], [1.19, 6.66, 10.76], [3.78, 2.99, 10.92], [2.86, 4.08, 11.3], [3.79, 1.84, 11.64], [4.81, 0.92, 11.65], [3.61, 5.17, 11.95], [1.8, 3.64, 12.21], [2.58, 6.84, 12.23], [2.73, 1.47, 12.45], [1.83, 2.45, 12.86], [4.41, 4.88, 13.02], [0.14, 5.86, 13.42], [5.16, 0.49, 13.64], [4.39, 3.69, 13.66], [1.03, 2.15, 13.92], [2.23, 6.41, 14.22], [1.22, 5.49, 14.23], [0.27, 3.25, 14.58], [1.22, 4.33, 14.94], [3.81, 0.67, 15.09], [2.86, 6.91, 15.45], [3.8, 1.83, 15.79], [4.82, 2.75, 15.8], [3.61, 5.82, 16.1], [1.8, 0.03, 16.36], [2.58, 4.15, 16.38], [2.73, 2.2, 16.6], [1.83, 1.21, 17.01], [4.41, 6.12, 17.17], [0.14, 5.13, 17.58], [5.16, 3.17, 17.79], [4.39, 7.3, 17.81], [1.03, 1.51, 18.07], [2.23, 4.58, 18.38], [1.22, 5.5, 18.38], [0.27, 0.42, 18.73], [1.22, 6.66, 19.09], [3.81, 2.99, 19.24], [2.86, 4.08, 19.6], [3.8, 1.83, 19.95], [4.82, 0.92, 19.95], [3.61, 5.17, 20.25], [1.8, 3.64, 20.51], [2.58, 6.84, 20.53], [2.73, 1.47, 20.75], [1.83, 2.45, 21.16], [4.41, 4.88, 21.32], [0.14, 5.86, 21.73], [5.16, 0.49, 21.94], [4.39, 3.69, 21.97], [1.03, 2.16, 22.22], [2.23, 6.42, 22.52], [1.22, 5.5, 22.53], [0.28, 3.25, 22.87], [1.23, 4.33, 23.23], [3.81, 0.68, 23.39], [2.87, 6.91, 23.75], [3.84, 1.8, 24.15], [4.82, 2.76, 24.1], [3.63, 5.81, 24.36], [1.83, 7.34, 24.66], [2.88, 4.07, 24.33], [2.79, 2.16, 25.0], [1.89, 1.15, 25.37], [4.37, 6.07, 25.49], [5.01, 5.03, 26.08], [0.41, 3.21, 26.12], [4.41, 7.31, 26.03], [1.08, 1.43, 26.44], [1.41, 4.14, 27.49], [0.5, 5.21, 27.4], [0.22, 0.4, 26.99], [1.03, 6.63, 27.54], [0.43, 1.41, 46.2], [1.6, 6.91, 46.84], [2.62, 6.91, 44.69], [3.99, 1.42, 44.56], [0.06, 1.42, 42.59], [1.42, 6.91, 42.64], [2.62, 6.92, 40.64], [3.98, 1.42, 40.64], [0.04, 1.42, 38.66], [1.4, 6.92, 38.66], [2.62, 6.92, 36.68], [3.98, 1.42, 36.68], [0.04, 1.42, 34.7], [1.4, 6.92, 34.7], [2.63, 6.95, 32.73], [4.01, 1.43, 32.68], [5.12, 1.43, 30.6], [1.38, 6.95, 30.77], [2.62, 6.9, 28.83], [4.01, 1.39, 28.48], [0.43, 5.08, 46.2], [1.6, 3.25, 46.84], [2.62, 3.25, 44.69], [3.99, 5.08, 44.56], [0.06, 5.08, 42.59], [1.42, 3.25, 42.64], [2.62, 3.25, 40.64], [3.98, 5.08, 40.64], [0.04, 5.08, 38.66], [1.4, 3.25, 38.66], [2.62, 3.25, 36.68], [3.98, 5.08, 36.68], [0.04, 5.08, 34.7], [1.4, 3.25, 34.7], [2.6, 3.22, 32.7], [3.96, 5.07, 32.73], [0.06, 5.07, 30.8], [1.42, 3.21, 30.69], [2.66, 3.39, 28.69], [4.12, 5.13, 28.79]], "largest_force_eV_per_A": 0.038}, "notes_on_the_results": {"warnings": ["LiB₃O₅'s bare levels, and so the dipole, are those of its partly filled plane, and may be far from a real surface's. So may the line-up, where the crystals hardly bond.", "The joined cell has rearranged, moving an atom of O in LiB₃O₅ by 1.2 Å, and another search could end elsewhere."]}, "run_times": ["structure search with the learned potential PET-MAD and D3 (130 atoms): 524 s on 16 vCPUs (AMD EPYC).", "r²SCAN+rVV10 potentials and edges of a bulk crystal in our DFT code, 2 runs (2 to 36 atoms): 3 to 8 s each on 16 vCPUs (AMD EPYC).", "HSE06 band edges of a bulk crystal in our DFT code (36 atoms): 11 s on 60 vCPUs (AMD EPYC).", "HSE06 band edges of a bulk crystal in our DFT code (2 atoms): 8 s on 16 vCPUs (Intel Xeon).", "r²SCAN+rVV10 relaxation of a slab in our DFT code, 5 runs (40 to 130 atoms): 42 to 395 s each on 16 vCPUs (AMD EPYC, Intel Xeon).", "r²SCAN+rVV10 single point of a slab in our DFT code, 5 runs (40 to 130 atoms): 21 to 125 s each on 16 vCPUs (AMD EPYC)."]}